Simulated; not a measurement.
{"formula": "Sr2BiPoO6", "space_group": "P2_1/c", "property": "Bader charges", "method": {"name": "r²SCAN, with Bader's analysis of the density", "program": "our DFT code", "known_error": "In our tests on over 100 crystals, our DFT code's and VASP's mean charges of an element differed by 0.01 e in the median, and by about 0.3 e at most, in perchlorates, where our DFT code's match a calculation with all the electrons."}, "notes": ["A Bader charge is not an oxidation state: in a salt it's usually smaller, and in an alloy it also counts how the atoms share the space.", "Our own script averages the atoms' charges, and gives any maximum of the density on a bond between two like atoms of a non-metal or metalloid to those atoms.", "Electrons between the atoms, as in an electride, count as an atom's unless the density has a maximum there.", "The values leave out spin–orbit coupling.", "The remaining notes are on the crystal's structure and ground state.", "Rough estimates, from structures that learned potentials relaxed, put some other structures of this formula higher, and DFT didn't calculate them.", "Nearly all the compounds of Po from which the hull is built are copies of like elements' compounds, so a missing competing phase is likelier than usual."], "values": {"mean_charges_e": {"Sr": 1.63, "Bi": 2.08, "Po": 2.46, "O": -1.3}, "mean_basin_volumes_Å3": {"Sr": 17.1, "Bi": 16.0, "Po": 14.7, "O": 15.3}}, "structure": {"cell": {"a": 5.963, "b": 6.166, "c": 10.413, "beta": 124.9}, "sites": [["Sr", "4e", 0.2357, 0.0506, 0.7496], ["Bi", "2a", 0, 0, 0], ["Po", "2d", 0.5, 0, 0.5], ["O", "4e", 0.1509, 0.1987, 0.4464], ["O", "4e", 0.2486, 0.7075, 0.4439], ["O", "4e", 0.3585, 0.0416, 0.2546]], "relaxed_in": "r²SCAN", "starting_structure": "a guess, made by putting other elements into another crystal's structure, with its cell estimated from like compounds, by learned potentials and a fit to DFT's volumes"}, "ground_state": {"method": "r²SCAN", "program": "our DFT code", "energy_above_hull_meV_per_atom": 22, "magnetic_order": "none"}, "run_times": {"this_property": ["Our DFT code, r²SCAN single point with Bader charges (20 atoms, 294 k-points): 14 s on 16 vCPUs (AMD EPYC)."]}}